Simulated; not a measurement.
{"series": "Reactions of SnHCl in the gas: exchange at Sn–Cl", "what_changes": "the other molecule", "about": "These values are gathered from the members' own records, and the series may have further members that aren't given here. A pair of members is compared in the methods that have both. The methods disagree on it if two put it in opposite orders, each by more than any stated margin, and it's otherwise too close to tell if one is within that margin. Signs are counted likewise. A percentage is null where the mean size is within the margin. Agreement between methods doesn't show that they're right.", "quantities": [{"quantity": "the reaction's enthalpy at 298 K, in kJ/mol", "methods_and_checks": ["Single points in def2-TZVPD in PySCF, on ωB97X-D3(BJ) structures (or in a few cases ωB97X-V's) that the learned potential OrbMol-v2 proposed, with harmonic thermal terms. Each is one reaction of free molecules in the gas, which was listed by rule, and the pair may react faster in another way. Against measurements on small molecules, ωB97M-V missed three of our five marks. Its reaction enthalpies are off by 7 kJ/mol on average (8%) in 27 cases with no transition metal, which passed, and by 20 (24%) in 14 with one, which missed. Its 16 rates of abstraction are off threefold on average, which passed. Its 12 other rates are off twentyfold, and their changes between like cases by 106%, which missed. The worst are its only two of transition metals: Ti(NMe2)4 with NH3 is ten million times too slow, for no known reason, and Fe(CO)4 with H2, which changes spin, 20,000 times too fast. Its 20 activation energies are off by 7 kJ/mol (42%), which missed. In that order CCSD(T), which lacks that Ti case, is off by 6%, 16%, elevenfold, eightfold and 21%. Four more cases have no calculated rate. Nearly all the rates are of silanes and germanes, and none is of Mo, W, Ru, Rh or Ir, nor of an exchange between centres, a silylation, an addition to an oxo or a transfer of O."], "members": [{"member": "SnHCl + AlH3 → SnH2 + AlH2Cl", "note": "Its own record has doubts.", "ωB97M-V": -29.6, "PW6B95-D3(BJ)": -23.9, "PBE0-D3(BJ)": -26.2, "r²SCAN-D4": -26.9}, {"member": "SnHCl + BH3 → SnH2 + BH2Cl", "note": "Its own record has doubts.", "ωB97M-V": 34.6, "PW6B95-D3(BJ)": 37.8, "PBE0-D3(BJ)": 34.0, "r²SCAN-D4": 37.1}, {"member": "SnHCl + H2 → SnH2 + HCl", "ωB97M-V": 121.2, "PW6B95-D3(BJ)": 129.5, "PBE0-D3(BJ)": 123.3, "r²SCAN-D4": 132.2}, {"member": "SnHCl + SiH4 → SnH2 + SiH3Cl", "ωB97M-V": 46.7, "PW6B95-D3(BJ)": 53.4, "PBE0-D3(BJ)": 50.1, "r²SCAN-D4": 53.2}], "agreement": {"margin": 4.0, "all methods": {"on_each_member's_sign": {"agree": 4, "disagree": 0}, "on_each_pair's_order": {"agree": 6, "disagree": 0}}, "PW6B95-D3(BJ) against ωB97M-V": {"on_each_member's_sign": {"agree": 4, "disagree": 0}, "on_each_pair's_order": {"agree": 6, "disagree": 0}, "mean_difference": 5.97, "mean_absolute_difference_as_percent_of_the_mean_size": 10.3, "mean_absolute_difference_in_changes_between_members_as_percent_of_their_mean_size": 3.5}, "PBE0-D3(BJ) against ωB97M-V": {"on_each_member's_sign": {"agree": 4, "disagree": 0}, "on_each_pair's_order": {"agree": 6, "disagree": 0}, "mean_difference": 2.07, "mean_absolute_difference_as_percent_of_the_mean_size": 4.1, "mean_absolute_difference_in_changes_between_members_as_percent_of_their_mean_size": 2.9}, "r²SCAN-D4 against ωB97M-V": {"on_each_member's_sign": {"agree": 4, "disagree": 0}, "on_each_pair's_order": {"agree": 6, "disagree": 0}, "mean_difference": 5.67, "mean_absolute_difference_as_percent_of_the_mean_size": 9.8, "mean_absolute_difference_in_changes_between_members_as_percent_of_their_mean_size": 6.3}}}, {"quantity": "the enthalpy of the fastest path's highest saddle over the free reactants at 298 K, in kJ/mol", "methods_and_checks": ["Single points in def2-TZVPD in PySCF, on ωB97X-D3(BJ) structures (or in a few cases ωB97X-V's) that the learned potential OrbMol-v2 proposed, with harmonic thermal terms. Each is one reaction of free molecules in the gas, which was listed by rule, and the pair may react faster in another way. Against measurements on small molecules, ωB97M-V missed three of our five marks. Its reaction enthalpies are off by 7 kJ/mol on average (8%) in 27 cases with no transition metal, which passed, and by 20 (24%) in 14 with one, which missed. Its 16 rates of abstraction are off threefold on average, which passed. Its 12 other rates are off twentyfold, and their changes between like cases by 106%, which missed. The worst are its only two of transition metals: Ti(NMe2)4 with NH3 is ten million times too slow, for no known reason, and Fe(CO)4 with H2, which changes spin, 20,000 times too fast. Its 20 activation energies are off by 7 kJ/mol (42%), which missed. In that order CCSD(T), which lacks that Ti case, is off by 6%, 16%, elevenfold, eightfold and 21%. Four more cases have no calculated rate. Nearly all the rates are of silanes and germanes, and none is of Mo, W, Ru, Rh or Ir, nor of an exchange between centres, a silylation, an addition to an oxo or a transfer of O."], "members": [{"member": "SnHCl + H2 → SnH2 + HCl", "ωB97M-V": 109.0, "PW6B95-D3(BJ)": 107.2, "PBE0-D3(BJ)": 92.7, "r²SCAN-D4": 92.1}, {"member": "SnHCl + SiH4 → SnH2 + SiH3Cl", "ωB97M-V": 67.2, "PW6B95-D3(BJ)": 60.0, "PBE0-D3(BJ)": 53.4, "r²SCAN-D4": 53.2}], "agreement": {"margin": 4.0, "all methods": {"on_each_member's_sign": {"agree": 2, "disagree": 0}, "on_each_pair's_order": {"agree": 1, "disagree": 0}}, "PW6B95-D3(BJ) against ωB97M-V": {"on_each_member's_sign": {"agree": 2, "disagree": 0}, "on_each_pair's_order": {"agree": 1, "disagree": 0}, "mean_difference": -4.5, "mean_absolute_difference_as_percent_of_the_mean_size": 5.1, "mean_absolute_difference_in_changes_between_members_as_percent_of_their_mean_size": 12.9}, "PBE0-D3(BJ) against ωB97M-V": {"on_each_member's_sign": {"agree": 2, "disagree": 0}, "on_each_pair's_order": {"agree": 1, "disagree": 0}, "mean_difference": -15.1, "mean_absolute_difference_as_percent_of_the_mean_size": 17.1, "mean_absolute_difference_in_changes_between_members_as_percent_of_their_mean_size": 6.0}, "r²SCAN-D4 against ωB97M-V": {"on_each_member's_sign": {"agree": 2, "disagree": 0}, "on_each_pair's_order": {"agree": 1, "disagree": 0}, "mean_difference": -15.5, "mean_absolute_difference_as_percent_of_the_mean_size": 17.5, "mean_absolute_difference_in_changes_between_members_as_percent_of_their_mean_size": 6.9}}}]}